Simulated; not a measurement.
{"material": "P-6m2 TaN(10-11) on R-3m RbPrSe₂(0001)", "family": "metals on semiconductors and insulators", "design": {"substrate": "RbPrSe2", "film": "TaN P-6m2", "fit": 1}, "method": "One abrupt interface between two stoichiometric slabs in vacuum, at 0 K, with the film strained to the substrate. Indices are on the axes of each space group's standard setting. Each crystal was relaxed beforehand in r²SCAN+rVV10 in VASP. The learned potential PET-MAD ranked its faces and endings, and with D3 chose the arrangement, and but for magnetic metals and some other magnets set the film's thinning and inner displacements and each slab's far face, which DFT holds as they are. r²SCAN+rVV10 in our DFT code (PAW, 480 eV, dipole correction) relaxed up to 6 Å on each side of the interface, and the same atoms of each slab alone, for up to three pairs of endings. The values are those of the pair with the highest work of separation less the cost of its two cuts, which is the potential's less what the bare slabs gain in DFT. Band edges are those of the unstrained bulk crystals in HSE06, plus any spin–orbit shift from r²SCAN in VASP, lined up by the atoms' potentials in each slab's middle, and followed to the interface along any field there.", "check_against_measurements": {"summary": "The barriers were compared with published measurements on 249 pairs, whatever face was measured and with a pair's two barriers related by its measured gap, and were 0.45 eV off for electrons and 0.53 for holes (root mean square), with the largest misses on wide gaps. Their differences between two substrates under one metal beat predicting none, though for electrons only narrowly without the gaps of over 5 eV, but those between two metals on one substrate didn't: they were 0.44 eV off against 0.38, though 70% of those measured at 0.2 eV or more had the right sign. The works were compared with those of 62 pairs, mostly from liquid drops on ceramics or glass and then raised by 28% (the median by which the solid metals' calculated surface energies exceed their liquids' measured surface tensions), and were 0.76 J/m² too high on average, most of all on nitrides, SiC and diamond, and their differences were worse than predicting none (1.04 against 0.54 J/m²). The dipole is unchecked. Where two metals' barriers were calculated to differ by 0.65 eV or more, the measured difference was typically a third of that, so a ranking of metals is the calculation's, and may not hold in real contacts. The 25 electron barriers that were calculated at 0.6 eV or less, with 1.5 eV or more for holes, were 0.5 eV too low on average. About a fifth of the library was added after this comparison: most of its magnets, ordered alloys and semimetals, every crystal of over 24 atoms, and those with Pr, Nd or a noble gas. Eleven electron barriers with those metals, seven of them Cr's, were then 0.77 eV off, or 0.43 without Cr on BN, which was 2.2 eV too low. Three more were stopped unfinished.", "properties": {"electron barrier": {"bar": "missed, with an error in a change of substrate of 0.63 eV, against a bar of 0.40 and 1.31 for predicting no change", "least_change_taken_as_resolved": "0.65 eV"}, "hole barrier": {"bar": "missed, with an error in a change of substrate of 0.80 eV, against a bar of 0.40 and 1.71 for predicting no change", "least_change_taken_as_resolved": "0.8 eV"}}, "failed": {"a barrier's change between two metals on one substrate": "an error of 0.44 eV, against a bar of 0.40 and 0.38 for predicting no change", "work of separation": "an error in a change of 1.04 J/m², against a bar of 0.45 and 0.54 for predicting no change"}}, "known_limit": "Against measurements of liquid metals on crystals with a gap, this method's works of separation did worse than predicting no change. They are those of ideal, clean faces, and can be many times the measured ones, above all on diamond, SiC and nitrides.", "warnings": ["The 4f electrons of Pr are held in the core, as for a trivalent atom, by pslibrary's PAW files with an added f projector that was set by agreement with VASP.", "In real RbPrSe₂, 4f levels can lie inside this gap, which may then be narrower, and neither code has them.", "Nothing tests how far the two crystals would react in time, or whether this interface could be grown. Other faces, endings or oxygen contents can give very different values."], "caution": "Some of these results are doubtful; see the notes after them.", "substrate": {"formula": "RbPrSe2", "space_group": "R-3m", "lattice_lengths_A": [4.378, 4.378, 23.768], "face": "(0001)", "cells_in_the_ending": 2, "outer_planes_before_relaxing": "Rb, Se₂ at 2.3 Å", "on_the_relaxed_bare_face": "each element's outermost atom lies at a depth of 0.0 Å for Rb, 2.0 Å for Se and 3.6 Å for Pr", "hse06_gap_eV": 2.51, "r2scan_rvv10_gap_without_spin_orbit_coupling_eV": 2.19, "spin_orbit_coupling_included": true, "bare_ionisation_energy_eV": 2.3, "bare_electron_affinity_eV": -0.22}, "film": {"formula": "TaN", "space_group": "P-6m2", "lattice_lengths_A": [2.931, 2.931, 2.881], "face": "(10-11)", "cells_in_the_ending": 1, "outer_planes_before_relaxing": "Ta, N at 0.3 Å, Ta at 1.9 Å, N at 2.2 Å", "on_the_relaxed_bare_face": "each element's outermost atom lies at a depth of 0.0 Å for Ta and 0.4 Å for N", "note": "The lattice lengths are the unstrained crystal's, and the bare levels the strained film's.", "bare_work_function_eV": 4.4}, "fit": "6 cells of TaN(10-11) on 4 of RbPrSe₂(0001), with [10-1-2] along [1-100], in 66.4 Å² and 132 atoms; the film is strained by −0.4% and −1.2% in the plane and +0.6% along its normal", "values": {"electron_barrier_eV": 2.38, "hole_barrier_eV": 0.14, "work_of_separation_J_per_m2": 0.27, "shortest_distance_across_A": 3.75, "interface_dipole_eV": 2.24}, "standard_errors": {"electron_barrier_eV": 0.2, "hole_barrier_eV": 0.2, "interface_dipole_eV": 0.2}, "definitions": {"electron_barrier_eV": "The substrate's conduction edge less the Fermi level.", "hole_barrier_eV": "The Fermi level less the substrate's valence edge.", "work_of_separation_J_per_m2": "The energy to part the interface into two relaxed slabs, with the film still strained.", "shortest_distance_across_A": "The shortest distance between an atom of the substrate and one of the film.", "interface_dipole_eV": "How far joining raises the film's levels against the substrate's, from where a common vacuum level puts them.", "standard_errors": "Rough allowances for tied endings, a field in a slab, charge in r²SCAN's bands or a semimetal's gap on the k-mesh. They aren't statistical, and leave out the method's own error."}, "search": ["the learned potential PET-MAD, with D3's dispersion, relaxed 32 placings, and has a work of separation of 0.31 J/m² for this one", "RbPrSe₂(0001) is made neutral by a partly filled outer plane, and ends, before relaxing and in 2 cells of its face, in Rb, Se₂ at 2.3 Å", "TaN ends, before relaxing and in one cell of its face, in Ta, N at 0.3 Å, Ta at 1.9 Å, N at 2.2 Å", "the potential has no spin, and was given La in place of Pr"], "other_endings": [], "bonding": "shortest distance across 3.75 Å (N–Rb, the film's atom first); contacts within 1.17 times their covalent radii and 0.7 Å of both atoms' shortest: Ta–Rb 9.0 per nm² at 3.85–4.21 Å", "structure": {"cell_A": [[-6.567, -3.791, 0.0], [4.378, -7.583, 0.0], [0.0, 0.0, 51.84]], "symbols": "Rb Se Se Pr Pr Se Se Rb Rb Se Se Pr Pr Se Se Rb Rb Se Se Pr Pr Se Se Rb Rb Se Se Pr Pr Se Se Rb Rb Se Se Pr Pr Se Se Rb Rb Se Se Pr Pr Se Se Rb N Ta N Ta N Ta N Ta N Ta N Ta N Ta N Ta N Ta N Ta N Ta N Ta N Ta N Ta N Ta N Ta N Ta N Ta N Ta N Ta N Ta N Ta N Ta N Ta N Ta N Ta N Ta N Ta N Ta N Ta N Ta N Ta N Ta N Ta N Ta N Ta N Ta N Ta N Ta N Ta N Ta N Ta", "substrate_atoms": 48, "positions_from_the_learned_potential_A": [[-2.22, -3.81, 6.8], [-4.38, -5.06, 8.86], [2.18, -8.85, 8.83], [0.02, -2.52, 10.46], [-0.02, -10.12, 10.49], [-2.19, -3.79, 12.12], [-6.57, -3.79, 12.12], [-2.19, -1.26, 14.46], [-4.38, -5.06, 14.46], [-4.38, -2.53, 16.8], [0.0, -2.53, 16.8], [-6.57, -3.79, 18.42], [-2.19, -3.79, 18.42], [-2.19, -1.26, 20.04], [-4.38, -5.06, 20.04], [0.0, -2.53, 22.38], [-4.38, -2.53, 22.38], [-2.2, -3.8, 24.65], [-6.54, -3.78, 24.65], [-4.38, -5.06, 26.35], [-2.16, -1.25, 26.29], [0.01, -2.53, 27.88], [-4.35, -2.52, 27.91], [-2.15, -3.77, 30.01], [-0.03, -7.6, 6.8], [-2.19, -8.85, 8.86], [-0.01, -5.06, 8.83], [2.21, -6.31, 10.46], [-2.21, -6.33, 10.49], [0.0, -7.58, 12.12], [-4.38, -7.58, 12.12], [0.0, -5.06, 14.46], [-2.19, -8.85, 14.46], [-2.19, -6.32, 16.8], [2.19, -6.32, 16.8], [-4.38, -7.58, 18.42], [0.0, -7.58, 18.42], [0.0, -5.06, 20.04], [-2.19, -8.85, 20.04], [2.19, -6.32, 22.38], [-2.19, -6.32, 22.38], [-0.01, -7.59, 24.65], [-4.35, -7.57, 24.65], [-2.2, -8.86, 26.35], [0.03, -5.04, 26.28], [2.2, -6.32, 27.89], [-2.16, -6.31, 27.92], [0.02, -7.59, 30.01], [0.31, -5.79, 45.04], [-1.72, -5.27, 44.79], [-1.48, -6.82, 43.2], [0.4, -5.73, 42.9], [-0.77, -4.72, 41.27], [-1.44, -6.79, 40.98], [-2.61, -5.79, 39.39], [-0.73, -4.7, 39.07], [-0.44, -6.22, 37.49], [-2.57, -5.76, 37.17], [0.28, -4.12, 35.56], [-0.4, -6.2, 35.24], [-1.53, -5.16, 33.71], [-3.72, -4.75, 33.4], [-2.24, -8.94, 45.04], [2.3, -4.64, 44.79], [2.54, -6.18, 43.2], [-2.15, -8.89, 42.9], [-3.33, -7.88, 41.27], [2.57, -6.16, 40.98], [1.4, -5.15, 39.39], [-3.28, -7.86, 39.07], [-2.99, -9.38, 37.5], [1.44, -5.13, 37.17], [-2.27, -7.28, 35.56], [-2.95, -9.35, 35.25], [2.49, -4.53, 33.72], [0.31, -4.1, 33.39], [1.77, -8.31, 45.04], [-0.26, -7.8, 44.79], [-0.02, -9.34, 43.2], [1.86, -8.26, 42.9], [0.69, -7.25, 41.27], [0.02, -9.32, 40.98], [-1.15, -8.31, 39.39], [0.73, -7.23, 39.07], [1.02, -8.74, 37.49], [-1.11, -8.29, 37.17], [1.74, -6.64, 35.56], [1.06, -8.72, 35.24], [-0.07, -7.69, 33.71], [-2.26, -7.27, 33.4], [-5.16, -3.89, 45.04], [3.76, -7.17, 44.79], [-0.38, -1.13, 43.2], [-5.07, -3.84, 42.9], [-1.87, -10.41, 41.27], [-0.35, -1.11, 40.98], [2.86, -7.68, 39.39], [-1.83, -10.39, 39.07], [-5.91, -4.32, 37.5], [2.9, -7.66, 37.17], [-0.81, -9.8, 35.56], [-5.87, -4.3, 35.25], [3.95, -7.06, 33.72], [1.78, -6.63, 33.4], [-1.15, -3.26, 45.04], [-3.18, -2.74, 44.79], [-2.93, -4.29, 43.2], [-1.06, -3.2, 42.9], [-2.23, -2.2, 41.27], [-2.9, -4.27, 40.98], [-4.07, -3.26, 39.39], [-2.19, -2.17, 39.07], [-1.9, -3.69, 37.5], [-4.03, -3.23, 37.17], [-1.18, -1.59, 35.56], [-1.86, -3.67, 35.24], [-2.98, -2.64, 33.71], [-0.8, -9.8, 33.4], [-3.7, -6.42, 45.04], [0.84, -2.11, 44.79], [1.08, -3.66, 43.2], [-3.61, -6.36, 42.9], [-4.79, -5.36, 41.27], [1.11, -3.63, 40.98], [-0.06, -2.63, 39.39], [-4.74, -5.33, 39.07], [-4.45, -6.85, 37.5], [-0.02, -2.6, 37.17], [-3.73, -4.75, 35.56], [-4.41, -6.83, 35.25], [1.03, -2.0, 33.72], [-1.15, -1.58, 33.39]], "relaxed_positions_A": [[-2.22, -3.81, 6.8], [-4.38, -5.06, 8.86], [2.18, -8.85, 8.83], [0.02, -2.52, 10.46], [-0.02, -10.12, 10.49], [-2.19, -3.79, 12.12], [-6.57, -3.79, 12.12], [-2.19, -1.26, 14.46], [-4.38, -5.06, 14.46], [-4.38, -2.53, 16.8], [0.0, -2.53, 16.8], [-6.57, -3.79, 18.42], [-2.19, -3.79, 18.42], [-2.19, -1.26, 20.04], [-4.38, -5.06, 20.04], [0.0, -2.53, 22.38], [-4.38, -2.53, 22.38], [-2.2, -3.8, 24.7], [-6.55, -3.78, 24.7], [-4.4, -5.07, 26.35], [-2.17, -1.26, 26.31], [-0.01, -2.53, 27.91], [-4.37, -2.53, 27.92], [-2.18, -3.78, 29.99], [-0.03, -7.6, 6.8], [-2.19, -8.85, 8.86], [-0.01, -5.06, 8.83], [2.21, -6.31, 10.46], [-2.21, -6.33, 10.49], [0.0, -7.58, 12.12], [-4.38, -7.58, 12.12], [0.0, -5.06, 14.46], [-2.19, -8.85, 14.46], [-2.19, -6.32, 16.8], [2.19, -6.32, 16.8], [-4.38, -7.58, 18.42], [0.0, -7.58, 18.42], [0.0, -5.06, 20.04], [-2.19, -8.85, 20.04], [2.19, -6.32, 22.38], [-2.19, -6.32, 22.38], [-0.01, -7.59, 24.7], [-4.36, -7.58, 24.7], [-2.21, -8.86, 26.35], [0.02, -5.05, 26.31], [2.18, -6.32, 27.91], [-2.18, -6.32, 27.92], [0.02, -7.58, 29.99], [0.33, -5.78, 45.07], [-1.7, -5.26, 44.82], [-1.46, -6.81, 43.23], [0.42, -5.72, 42.93], [-0.75, -4.72, 41.31], [-1.42, -6.79, 41.02], [-2.59, -5.78, 39.43], [-0.71, -4.69, 39.11], [-0.43, -6.21, 37.51], [-2.56, -5.76, 37.2], [0.29, -4.11, 35.58], [-0.39, -6.19, 35.28], [-1.53, -5.16, 33.75], [-3.72, -4.74, 33.39], [-2.22, -8.94, 45.07], [2.32, -4.63, 44.82], [2.56, -6.18, 43.23], [-2.13, -8.88, 42.93], [-3.31, -7.88, 41.31], [2.59, -6.15, 41.02], [1.42, -5.15, 39.43], [-3.27, -7.85, 39.11], [-2.98, -9.37, 37.51], [1.45, -5.13, 37.2], [-2.27, -7.27, 35.58], [-2.95, -9.35, 35.28], [2.49, -4.53, 33.74], [0.3, -4.11, 33.38], [1.79, -8.3, 45.07], [-0.24, -7.79, 44.82], [0.0, -9.34, 43.23], [1.88, -8.25, 42.93], [0.7, -7.24, 41.31], [0.04, -9.31, 41.02], [-1.13, -8.3, 39.43], [0.75, -7.22, 39.11], [1.03, -8.74, 37.51], [-1.1, -8.29, 37.2], [1.75, -6.64, 35.58], [1.07, -8.72, 35.28], [-0.07, -7.69, 33.74], [-2.26, -7.27, 33.38], [-5.14, -3.88, 45.07], [3.77, -7.16, 44.82], [-0.36, -1.12, 43.23], [-5.05, -3.83, 42.93], [-1.85, -10.4, 41.31], [-0.33, -1.1, 41.02], [2.88, -7.67, 39.43], [-1.81, -10.38, 39.11], [-5.9, -4.32, 37.51], [2.91, -7.65, 37.2], [-0.81, -9.8, 35.58], [-5.87, -4.3, 35.28], [3.95, -7.06, 33.74], [1.76, -6.63, 33.38], [-1.13, -3.25, 45.07], [-3.16, -2.73, 44.82], [-2.92, -4.28, 43.23], [-1.04, -3.2, 42.93], [-2.21, -2.19, 41.31], [-2.88, -4.26, 41.02], [-4.05, -3.25, 39.43], [-2.17, -2.16, 39.11], [-1.89, -3.68, 37.51], [-4.02, -3.23, 37.2], [-1.17, -1.59, 35.58], [-1.85, -3.66, 35.28], [-2.99, -2.64, 33.75], [-0.8, -9.8, 33.38], [-3.68, -6.41, 45.07], [0.86, -2.1, 44.82], [1.1, -3.65, 43.23], [-3.59, -6.36, 42.93], [-4.77, -5.35, 41.31], [1.13, -3.63, 41.02], [-0.04, -2.62, 39.43], [-4.72, -5.32, 39.11], [-4.44, -6.84, 37.51], [-0.01, -2.6, 37.2], [-3.73, -4.75, 35.58], [-4.41, -6.82, 35.28], [1.03, -2.0, 33.74], [-1.16, -1.58, 33.38]], "largest_force_eV_per_A": 0.032}, "notes_on_the_results": {"warnings": ["RbPrSe₂'s bare levels, and so the dipole, are those of its partly filled plane, and may be far from a real surface's. So may the line-up, where the crystals hardly bond.", "The Fermi level has reached r²SCAN's own valence band, whose carriers hold it back, so the barriers are less sure. The edges are read just behind the relaxed atoms."]}, "run_times": ["structure search with the learned potential PET-MAD and D3 (132 atoms): 157 s on 16 vCPUs (AMD EPYC).", "r²SCAN+rVV10 potentials and edges of a bulk crystal in our DFT code (4 atoms): 6 s on 16 vCPUs (AMD EPYC).", "HSE06 band edges of a bulk crystal in our DFT code (4 atoms): 21 s on 16 vCPUs (AMD EPYC).", "r²SCAN+rVV10 relaxation of a slab in our DFT code, 3 runs (48 to 132 atoms): 130 to 426 s each on 16 vCPUs (AMD EPYC, Intel Xeon).", "r²SCAN+rVV10 single point of a slab in our DFT code, 3 runs (48 to 132 atoms): 53 to 399 s each on 16 vCPUs (AMD EPYC)."]}